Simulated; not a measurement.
{"material": "Fm-3m SrSe(100) on P-3m1 Mg₃Nb₆O₁₁(01-12)", "family": "junctions of semiconductors and insulators", "design": {"substrate": "Mg3Nb6O11", "film": "SrSe", "fit": 1}, "method": "One abrupt interface between two stoichiometric slabs in vacuum, at 0 K, with the film strained to the substrate. Indices are on the axes of each space group's standard setting. Each crystal was relaxed beforehand in r²SCAN+rVV10 in VASP. The learned potential PET-MAD ranked its faces and endings, and with D3 chose the arrangement, and but for magnetic metals and some other magnets set the film's thinning and inner displacements and each slab's far face, which DFT holds as they are. r²SCAN+rVV10 in our DFT code (PAW, 480 eV, dipole correction) relaxed up to 6 Å on each side of the interface, and the same atoms of each slab alone, for up to three pairs of endings. The values are those of the pair with the highest work of separation less the cost of its two cuts, which is the potential's less what the bare slabs gain in DFT. Band edges are those of the unstrained bulk crystals in HSE06, plus any spin–orbit shift from r²SCAN in VASP, lined up by the atoms' potentials in each slab's middle, and followed to the interface along any field there.", "check_against_measurements": {"summary": "The valence offsets were compared with published measurements on 103 pairs, whatever face was measured, and the conduction offsets on 40, many of them derived from measured gaps. They were 0.91 and 0.93 eV off (root mean square). Half of the valence offsets were within 0.38 eV, but 19 missed by over 1 eV, and the worst by 3.9 eV. Sorted afterwards, those with a face that is said to be made neutral by a partly filled plane, or with a warning of a field, did no better than predicting no change, and those with a gap of over 6 eV were about 1.2 eV off. The work and the dipole are unchecked. About a fifth of the library was added after this comparison: most of its magnets, ordered alloys and semimetals, every crystal of over 24 atoms, and those with Pr, Nd or a noble gas.", "properties": {"valence offset": {"bar": "missed, with a mean error in a change of 0.92 eV, against a bar of 0.35 and 1.76 for predicting no change", "least_change_taken_as_resolved": "0.95 eV"}, "conduction offset": {"bar": "missed, with a mean error in a change of 0.70 eV, against a bar of 0.35 and 1.42 for predicting no change", "least_change_taken_as_resolved": "0.95 eV"}}}, "known_limit": "Our DFT code often warns that a k-mesh, which is shifted off Γ, lacks the crystal's symmetry. For 107 bulk crystals with that warning, the HSE06 gaps were within 0.1 eV of VASP's. Its effect on the slabs is untested.", "warnings": ["Nothing tests how far the two crystals would react in time, or whether this interface could be grown. Other faces, endings or oxygen contents can give very different values."], "caution": "Some of these results are doubtful; see the notes after them.", "substrate": {"formula": "Mg3Nb6O11", "space_group": "P-3m1", "lattice_lengths_A": [6.031, 6.031, 7.445], "face": "(01-12)", "cells_in_the_ending": 1, "outer_planes_before_relaxing": "O, NbO₂ at 0.5 Å, MgNb₂O₂ at 1.0 Å, MgO at 1.5 Å (the cut goes through a plane of O₂, and leaves it partly filled, with O)", "on_the_relaxed_bare_face": "each element's outermost atom lies at a depth of 0.0 Å for O, 0.9 Å for Nb and 1.4 Å for Mg", "hse06_gap_eV": 1.18, "r2scan_rvv10_gap_without_spin_orbit_coupling_eV": 0.48, "spin_orbit_coupling_included": true, "bare_ionisation_energy_eV": 3.84, "bare_electron_affinity_eV": 2.66}, "film": {"formula": "SrSe", "space_group": "Fm-3m", "lattice_lengths_A": [6.251, 6.251, 6.251], "face": "(100)", "cells_in_the_ending": 1, "outer_planes_before_relaxing": "SrSe, SrSe at 3.1 Å", "on_the_relaxed_bare_face": "each element's outermost atom lies at a depth of 0.0 Å for Se and 0.1 Å for Sr", "note": "The lattice lengths are the unstrained crystal's, and the bare levels the strained film's.", "hse06_gap_eV": 2.94, "r2scan_rvv10_gap_without_spin_orbit_coupling_eV": 2.6, "spin_orbit_coupling_included": true, "bare_ionisation_energy_eV": 4.9, "bare_electron_affinity_eV": 1.96}, "fit": "4 cells of SrSe(100) on 1 of Mg₃Nb₆O₁₁(01-12), with [001] along [2-1-10], in 77.4 Å² and 208 atoms; the film is strained by +2.6% and −3.5% in the plane and +0.4% along its normal", "values": {"valence_offset_eV": -2.14, "conduction_offset_eV": -0.38, "work_of_separation_J_per_m2": 0.97, "shortest_distance_across_A": 2.25, "interface_dipole_eV": -1.07, "alignment": "staggered (type II), with the lower conduction edge in SrSe and the higher valence edge in Mg₃Nb₆O₁₁"}, "standard_errors": {}, "definitions": {"valence_offset_eV": "The film's valence edge less the substrate's.", "conduction_offset_eV": "The film's conduction edge less the substrate's.", "work_of_separation_J_per_m2": "The energy to part the interface into two relaxed slabs, with the film still strained.", "shortest_distance_across_A": "The shortest distance between an atom of the substrate and one of the film.", "interface_dipole_eV": "How far joining raises the film's levels against the substrate's, from where a common vacuum level puts them."}, "search": ["the learned potential PET-MAD, with D3's dispersion, relaxed 32 placings, and has a work of separation of 1.02 J/m² for this one", "Mg₃Nb₆O₁₁ ends, before relaxing and in one cell of its face, in O, NbO₂ at 0.5 Å, MgNb₂O₂ at 1.0 Å, MgO at 1.5 Å (the cut goes through a plane of O₂, and leaves it partly filled, with O)", "SrSe ends, before relaxing and in one cell of its face, in SrSe, SrSe at 3.1 Å"], "other_endings": [], "bonding": "shortest distance across 2.25 Å (Sr–O, the film's atom first); contacts within 1.17 times their covalent radii and 0.7 Å of both atoms' shortest: Sr–O 5.2 per nm² at 2.25–2.57 Å, Se–Mg 1.3 per nm² at 2.83 Å, Se–Nb 5.2 per nm² at 2.91–3.02 Å, Sr–Nb 1.3 per nm² at 3.25 Å", "structure": {"cell_A": [[6.031, 0.0, 0.0], [0.0, 12.828, 0.0], [0.0, 0.0, 56.0]], "symbols": "O Nb O O O O Mg Nb Nb Mg O Nb Nb Mg O O O O Nb O O Nb O O O O Mg Nb Nb Mg O Nb Nb Mg O O O O Nb O O Nb O O O O Mg Nb Nb Mg O Nb Nb Mg O O O O Nb O O Nb O O O O Mg Nb Nb Mg O Nb Nb Mg O O O O Nb O O Nb O O O O Mg Nb Nb Mg O Nb Nb Mg O O O O Nb O O Nb O O O O Mg Nb Nb Mg O Nb Nb Mg O O O O Nb O O Nb O O O O Mg Nb Nb Mg O Nb Nb Mg O O O O Nb O O Nb O O O O Mg Nb Nb Mg O Nb Nb Mg O O O O Nb O Sr Se Sr Se Sr Se Sr Se Sr Se Sr Se Sr Se Sr Se Sr Se Sr Se Sr Se Sr Se Sr Se Sr Se Sr Se Sr Se Sr Se Sr Se Sr Se Sr Se Sr Se Sr Se Sr Se Sr Se", "substrate_atoms": 160, "positions_from_the_learned_potential_A": [[4.23, 0.02, 7.14], [3.43, 1.43, 7.98], [5.87, 7.95, 7.56], [2.78, 7.93, 7.85], [4.62, 2.85, 8.15], [1.88, 2.59, 7.97], [0.03, 6.27, 8.47], [1.24, 9.32, 8.28], [4.45, 9.07, 8.36], [3.07, 4.15, 8.68], [3.0, 10.58, 8.48], [4.8, 11.73, 8.96], [1.49, 11.81, 9.27], [0.26, 2.42, 9.14], [1.62, 5.46, 9.16], [4.42, 5.56, 9.17], [3.1, 0.52, 9.62], [0.12, 0.47, 9.57], [2.97, 6.94, 9.81], [1.4, 8.35, 10.12], [4.49, 8.43, 10.23], [6.01, 9.9, 10.58], [3.02, 3.51, 10.63], [0.04, 3.5, 10.79], [1.43, 11.3, 11.21], [4.6, 11.35, 11.04], [3.03, 1.65, 11.27], [4.41, 4.95, 11.24], [1.64, 4.95, 11.25], [6.0, 12.73, 11.68], [6.02, 6.28, 11.64], [1.61, 7.58, 12.17], [4.39, 7.57, 12.18], [3.08, 10.94, 12.27], [4.62, 1.27, 12.27], [1.4, 1.27, 12.26], [6.01, 9.03, 12.6], [3.02, 9.02, 12.74], [0.0, 2.68, 12.87], [4.52, 4.15, 13.22], [1.51, 4.15, 13.22], [3.02, 5.63, 13.57], [0.0, 12.11, 13.7], [3.02, 12.08, 13.85], [4.43, 7.03, 14.16], [1.6, 7.03, 14.16], [0.0, 10.19, 14.19], [1.4, 0.71, 14.27], [4.63, 0.71, 14.27], [3.02, 8.44, 14.74], [3.02, 2.03, 14.74], [4.63, 3.34, 15.2], [1.4, 3.34, 15.2], [6.03, 6.69, 15.28], [1.6, 9.85, 15.31], [4.43, 9.85, 15.31], [3.02, 4.8, 15.62], [0.0, 4.77, 15.78], [3.02, 11.25, 15.9], [1.51, 12.73, 16.25], [4.52, 12.73, 16.25], [6.03, 1.37, 16.6], [3.02, 7.86, 16.73], [6.03, 7.83, 16.88], [1.41, 2.78, 17.2], [4.62, 2.78, 17.2], [3.02, 5.93, 17.22], [4.41, 9.28, 17.31], [1.62, 9.28, 17.31], [0.0, 4.19, 17.77], [0.0, 10.6, 17.77], [1.62, 11.92, 18.23], [4.41, 11.92, 18.23], [3.02, 2.44, 18.32], [4.62, 5.6, 18.34], [1.41, 5.6, 18.34], [0.0, 0.54, 18.65], [3.02, 0.52, 18.81], [0.0, 7.0, 18.93], [4.52, 8.47, 19.28], [1.51, 8.47, 19.28], [3.02, 9.95, 19.63], [0.0, 3.6, 19.76], [3.02, 3.58, 19.91], [4.43, 11.35, 20.23], [1.6, 11.35, 20.23], [0.0, 1.68, 20.25], [1.4, 5.03, 20.34], [4.63, 5.03, 20.34], [3.02, 12.76, 20.8], [3.02, 6.35, 20.8], [4.63, 7.67, 21.26], [1.4, 7.67, 21.26], [6.03, 11.01, 21.35], [1.6, 1.34, 21.37], [4.43, 1.34, 21.37], [3.02, 9.12, 21.69], [0.0, 9.09, 21.84], [3.02, 2.74, 21.96], [1.51, 4.22, 22.31], [4.52, 4.22, 22.31], [6.03, 5.69, 22.67], [3.02, 12.18, 22.79], [6.03, 12.15, 22.94], [1.41, 7.1, 23.26], [4.62, 7.1, 23.26], [3.02, 10.25, 23.28], [4.41, 0.77, 23.37], [1.62, 0.77, 23.37], [0.0, 8.51, 23.83], [0.0, 2.09, 23.83], [1.62, 3.41, 24.29], [4.41, 3.41, 24.29], [3.02, 6.76, 24.38], [4.62, 9.92, 24.4], [1.41, 9.92, 24.4], [0.0, 4.86, 24.72], [3.02, 4.84, 24.87], [0.0, 11.32, 25.0], [4.52, 12.79, 25.35], [1.51, 12.79, 25.35], [3.02, 1.44, 25.7], [0.01, 7.92, 25.84], [3.02, 7.9, 25.97], [4.42, 2.85, 26.3], [1.6, 2.84, 26.31], [5.95, 5.99, 26.32], [1.4, 9.36, 26.4], [4.65, 9.37, 26.36], [3.01, 4.23, 26.9], [3.02, 10.67, 26.87], [4.65, 11.98, 27.31], [1.4, 11.99, 27.33], [6.02, 2.53, 27.4], [1.52, 5.62, 27.43], [4.4, 5.62, 27.52], [3.03, 0.61, 27.75], [6.01, 0.6, 27.86], [2.94, 7.01, 27.99], [1.53, 8.55, 28.45], [4.49, 8.54, 28.26], [0.05, 10.03, 28.77], [2.93, 3.71, 28.94], [5.75, 3.59, 29.1], [1.44, 11.44, 29.45], [4.63, 11.44, 29.38], [3.05, 1.77, 29.33], [4.2, 5.24, 29.62], [1.5, 5.12, 29.44], [5.98, 0.03, 29.8], [5.98, 6.42, 30.05], [1.7, 7.66, 30.36], [4.62, 7.95, 30.08], [3.11, 10.87, 30.44], [4.56, 1.37, 30.61], [1.29, 1.46, 30.17], [0.12, 9.23, 30.85], [3.17, 8.95, 31.02], [0.02, 2.69, 30.83], [1.22, 4.09, 31.22], [3.86, 10.87, 48.77], [0.84, 10.88, 48.86], [0.84, 10.88, 45.73], [3.86, 10.87, 45.7], [3.86, 10.87, 42.59], [0.84, 10.87, 42.59], [0.84, 10.87, 39.45], [3.86, 10.87, 39.45], [3.79, 10.94, 36.3], [0.77, 10.83, 36.18], [0.65, 10.55, 32.97], [3.68, 11.08, 33.11], [3.86, 4.46, 48.77], [0.84, 4.46, 48.86], [0.84, 4.46, 45.73], [3.86, 4.46, 45.7], [3.86, 4.46, 42.59], [0.84, 4.46, 42.59], [0.84, 4.46, 39.45], [3.86, 4.46, 39.45], [3.94, 4.43, 36.44], [0.91, 4.46, 36.42], [1.2, 4.53, 33.47], [4.27, 4.34, 32.47], [0.84, 1.25, 48.77], [3.86, 1.25, 48.86], [3.86, 1.26, 45.73], [0.84, 1.25, 45.7], [0.84, 1.25, 42.59], [3.86, 1.25, 42.59], [3.86, 1.25, 39.45], [0.84, 1.25, 39.45], [0.78, 1.21, 36.34], [3.79, 1.32, 36.25], [3.69, 1.25, 33.05], [0.67, 1.36, 33.26], [0.84, 7.67, 48.77], [3.86, 7.67, 48.86], [3.86, 7.67, 45.73], [0.84, 7.67, 45.7], [0.84, 7.66, 42.59], [3.86, 7.66, 42.59], [3.86, 7.66, 39.45], [0.84, 7.66, 39.45], [0.89, 7.69, 36.38], [3.91, 7.63, 36.29], [3.97, 7.73, 33.23], [1.03, 7.48, 33.27]], "relaxed_positions_A": [[4.23, 0.02, 7.14], [3.43, 1.43, 7.98], [5.87, 7.95, 7.56], [2.78, 7.93, 7.85], [4.62, 2.85, 8.15], [1.88, 2.59, 7.97], [0.03, 6.27, 8.47], [1.24, 9.32, 8.28], [4.45, 9.07, 8.36], [3.07, 4.15, 8.68], [3.0, 10.58, 8.48], [4.8, 11.73, 8.96], [1.49, 11.81, 9.27], [0.26, 2.42, 9.14], [1.62, 5.46, 9.16], [4.42, 5.56, 9.17], [3.1, 0.52, 9.62], [0.12, 0.47, 9.57], [2.97, 6.94, 9.81], [1.4, 8.35, 10.12], [4.49, 8.43, 10.23], [6.01, 9.9, 10.58], [3.02, 3.51, 10.63], [0.04, 3.5, 10.79], [1.43, 11.3, 11.21], [4.6, 11.35, 11.04], [3.03, 1.65, 11.27], [4.41, 4.95, 11.24], [1.64, 4.95, 11.25], [6.0, 12.73, 11.68], [6.02, 6.28, 11.64], [1.61, 7.58, 12.17], [4.39, 7.57, 12.18], [3.08, 10.94, 12.27], [4.62, 1.27, 12.27], [1.4, 1.27, 12.26], [6.01, 9.03, 12.6], [3.02, 9.02, 12.74], [0.0, 2.68, 12.87], [4.52, 4.15, 13.22], [1.51, 4.15, 13.22], [3.02, 5.63, 13.57], [0.0, 12.11, 13.7], [3.02, 12.08, 13.85], [4.43, 7.03, 14.16], [1.6, 7.03, 14.16], [0.0, 10.19, 14.19], [1.4, 0.71, 14.27], [4.63, 0.71, 14.27], [3.02, 8.44, 14.74], [3.02, 2.03, 14.74], [4.63, 3.34, 15.2], [1.4, 3.34, 15.2], [6.03, 6.69, 15.28], [1.6, 9.85, 15.31], [4.43, 9.85, 15.31], [3.02, 4.8, 15.62], [0.0, 4.77, 15.78], [3.02, 11.25, 15.9], [1.51, 12.73, 16.25], [4.52, 12.73, 16.25], [6.03, 1.37, 16.6], [3.02, 7.86, 16.73], [6.03, 7.83, 16.88], [1.41, 2.78, 17.2], [4.62, 2.78, 17.2], [3.02, 5.93, 17.22], [4.41, 9.28, 17.31], [1.62, 9.28, 17.31], [0.0, 4.19, 17.77], [0.0, 10.6, 17.77], [1.62, 11.92, 18.23], [4.41, 11.92, 18.23], [3.02, 2.44, 18.32], [4.62, 5.6, 18.34], [1.41, 5.6, 18.34], [0.0, 0.54, 18.65], [3.02, 0.52, 18.81], [0.0, 7.0, 18.93], [4.52, 8.47, 19.28], [1.51, 8.47, 19.28], [3.02, 9.95, 19.63], [0.0, 3.6, 19.76], [3.02, 3.58, 19.91], [4.43, 11.35, 20.23], [1.6, 11.35, 20.23], [0.0, 1.68, 20.25], [1.4, 5.03, 20.34], [4.63, 5.03, 20.34], [3.02, 12.76, 20.8], [3.02, 6.35, 20.8], [4.63, 7.67, 21.26], [1.4, 7.67, 21.26], [6.03, 11.01, 21.35], [1.6, 1.34, 21.37], [4.43, 1.34, 21.37], [3.02, 9.12, 21.69], [0.0, 9.09, 21.84], [3.02, 2.74, 21.96], [1.51, 4.22, 22.31], [4.52, 4.22, 22.31], [6.03, 5.69, 22.67], [3.02, 12.18, 22.79], [6.03, 12.15, 22.94], [1.41, 7.1, 23.26], [4.62, 7.1, 23.26], [3.02, 10.25, 23.28], [4.41, 0.77, 23.37], [1.62, 0.77, 23.37], [0.0, 8.51, 23.83], [0.0, 2.09, 23.83], [1.62, 3.41, 24.29], [4.41, 3.41, 24.29], [3.02, 6.76, 24.38], [4.62, 9.92, 24.4], [1.41, 9.92, 24.4], [0.0, 4.86, 24.72], [3.02, 4.84, 24.87], [0.0, 11.32, 25.0], [4.52, 12.79, 25.35], [1.51, 12.79, 25.35], [3.02, 1.44, 25.7], [-0.0, 7.91, 25.83], [3.02, 7.9, 25.99], [4.41, 2.85, 26.3], [1.6, 2.85, 26.3], [5.96, 5.98, 26.34], [1.4, 9.35, 26.41], [4.65, 9.36, 26.36], [3.01, 4.24, 26.91], [3.02, 10.67, 26.88], [4.63, 11.98, 27.3], [1.4, 11.99, 27.32], [6.01, 2.49, 27.36], [1.54, 5.63, 27.46], [4.39, 5.62, 27.53], [3.03, 0.6, 27.74], [6.0, 0.59, 27.87], [2.97, 7.02, 28.03], [1.52, 8.54, 28.44], [4.47, 8.61, 28.3], [0.05, 10.03, 28.73], [2.91, 3.7, 28.93], [5.76, 3.6, 29.03], [1.43, 11.45, 29.46], [4.63, 11.42, 29.37], [2.98, 1.75, 29.32], [4.19, 5.19, 29.66], [1.49, 5.11, 29.47], [5.95, 0.04, 29.82], [5.98, 6.39, 30.09], [1.72, 7.63, 30.37], [4.61, 7.86, 30.08], [3.09, 10.81, 30.37], [4.5, 1.37, 30.61], [1.22, 1.49, 30.15], [0.16, 9.2, 30.78], [3.21, 8.91, 31.06], [-0.07, 2.73, 30.76], [1.2, 4.05, 31.23], [3.84, 10.86, 48.76], [0.82, 10.86, 48.85], [0.82, 10.87, 45.72], [3.84, 10.86, 45.7], [3.84, 10.86, 42.58], [0.82, 10.86, 42.58], [0.82, 10.86, 39.44], [3.84, 10.86, 39.44], [3.78, 10.93, 36.25], [0.76, 10.82, 36.24], [0.62, 10.58, 32.84], [3.66, 11.05, 33.13], [3.84, 4.45, 48.76], [0.82, 4.45, 48.85], [0.82, 4.45, 45.72], [3.84, 4.45, 45.7], [3.84, 4.45, 42.58], [0.82, 4.45, 42.58], [0.82, 4.45, 39.44], [3.84, 4.45, 39.44], [3.91, 4.41, 36.39], [0.89, 4.44, 36.42], [1.15, 4.54, 33.42], [4.23, 4.33, 32.46], [0.82, 1.24, 48.76], [3.84, 1.24, 48.85], [3.84, 1.25, 45.72], [0.82, 1.24, 45.7], [0.82, 1.24, 42.58], [3.84, 1.24, 42.58], [3.84, 1.24, 39.44], [0.82, 1.24, 39.44], [0.77, 1.19, 36.28], [3.78, 1.3, 36.29], [3.68, 1.25, 32.99], [0.66, 1.27, 33.24], [0.82, 7.66, 48.76], [3.84, 7.66, 48.85], [3.84, 7.66, 45.72], [0.82, 7.66, 45.7], [0.82, 7.65, 42.58], [3.84, 7.65, 42.58], [3.84, 7.65, 39.44], [0.82, 7.65, 39.44], [0.85, 7.69, 36.36], [3.87, 7.62, 36.31], [3.89, 7.75, 33.25], [0.94, 7.51, 33.28]], "largest_force_eV_per_A": 0.036}, "notes_on_the_results": {"warnings": ["Alone, the slab of Mg₃Nb₆O₁₁ has states deep in its gap, as a face that isn't fully reconstructed does. Its bare levels, the dipole and the work may therefore be far from a real surface's, and so may the line-up where the crystals hardly bond.", "The joined cell has next to no gap in r²SCAN, so the offsets depend on how the states there are filled."]}, "run_times": ["structure search with the learned potential PET-MAD and D3 (208 atoms): 599 s on 16 vCPUs (AMD EPYC).", "r²SCAN+rVV10 potentials and edges of a bulk crystal in our DFT code, 2 runs (2 to 20 atoms): 6 to 7 s each on 16 vCPUs (AMD EPYC, Intel Xeon).", "HSE06 band edges of a bulk crystal in our DFT code, 2 runs (2 to 20 atoms): 6 to 12 s each on 16 vCPUs (AMD EPYC).", "r²SCAN+rVV10 relaxation of a slab in our DFT code, 3 runs (48 to 208 atoms): 32 to 1,534 s each on 16 vCPUs (AMD EPYC).", "r²SCAN+rVV10 single point of a slab in our DFT code, 3 runs (48 to 208 atoms): 24 to 327 s each on 16 vCPUs (AMD EPYC)."]}